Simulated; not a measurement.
{"property": "segregation of a dopant, solute or vacancy to a planar fault", "host": "BAs", "host_structure": "zinc-blende", "fault": "coherent twin boundary on (1 1 1)", "guest": "Te on a site of As, at a charge of +1", "series": ["Guests on sites of As at the coherent twin boundary on (1 1 1) in zinc-blende BAs"], "definition": "A segregation energy is that of the cell with the guest at a site, less that with it at the reference, 7.3 Å from the fault's middle. A negative one means that the fault binds the guest. The twin is a rotated one, which keeps the crystal's polarity. The cell has a uniform background of opposite charge, and no free carriers. The record is for this charge alone, which needn't be the stable one. The fault is polar: in r²SCAN an electron's potential energy steps by −0.027 eV across it, as the height rises towards the cation face. So a positive guest lies 0.027 eV higher anywhere above the fault, until free carriers screen the step. Its energies are shifted to count from the crystal on the other side, with the repeated cell's own field taken out. Every method takes r²SCAN's step, so they agree more than they otherwise would. ", "method": "r²SCAN in VASP 6.6.1, with plane waves and PAW, in a fixed periodic cell of 288 sites, in which the faults lie 17 Å apart and the guest 11.7 Å from its images. The learned potential PET-MAD, which knows no charge, relaxed 24 starts, with the guest or its neighbours pushed off each site. r²SCAN relaxed every atom, from each ideal site, shaken and without symmetry. It took the PAW files As, B and Te_GW, and our own optimiser moved the atoms. Any Bader charges are critic2's, on VASP's grid, and any moments are within the PAW spheres. The plane waves had a cutoff of 400 eV, with Gaussian smearing of 0.01 eV, and energies are taken to zero width. The k-mesh was 2×2×1, shifted off Γ. Each final structure was run with and without spin, unless it had closed shells and a gap of over 0.4 eV, and the lower state kept. HSE06 and PBEsol repeated the main sites as single points on r²SCAN's structures, at 400 and 400 eV. The structures were scaled by 0.998 for PBEsol, which brings the pure host to that functional's own volume. HSE06 began from r²SCAN's spin, at the one k-point (¼, ¼, ¼) and with a coarser grid for the orbitals, and its energies add r²SCAN's change from those to its own mesh and grid. There is no spin–orbit coupling, and no vibration or temperature. Neighbours are listed out to 2.53 Å, or to 1.22 times the nearest one's distance if that is more. The clean fault's and the perfect crystal's values are from smaller cells, with their own meshes and cutoffs. VASP's warning BRMIX is harmless where it comes from starting a charged cell with neutral atoms' densities.", "known_errors": "No segregation energy has been checked against a measurement. Wider or longer cells moved ten guests' energies by 0.003 eV (3%) on average, and at most by 0.019. A search with about three times the starts, and harder shakes, changed one of 32 cases drawn at random by over 0.01 eV: an interstitial H, by 0.08. None of those guests had a lone pair. Any checks and tests that are quoted were made in another program, our DFT code, on like cells. On 33 cases in semiconductors, the two programs' segregation energies differed on average by 0.005 eV (2%) in r²SCAN and 0.004 (2%) in HSE06, and at most by 0.04 of 1.5 eV.", "segregation_energy_on_the_site_nearest_the_fault's_middle_eV": {"r2SCAN": -0.034, "HSE06": -0.024, "PBEsol": -0.023}, "agreement": "The methods agree on the sign. They span 0.011, or 41% of their mean size.", "sites": [{"height_ang": 1.05, "segregation_energy_eV": {"r2SCAN": -0.034, "HSE06": -0.024, "PBEsol": -0.023}, "r2SCAN": {"without_the_guest": {"stacking": "hexagonal", "neighbours_ang": "3 B at 2.074, 1 B at 2.094"}, "neighbours_ang": "3 B at 2.225, 1 B at 2.244", "move_off_the_site_ang": 0.0, "bader_charge_e": 0.0, "gap_on_a_mesh_that_misses_the_band_edges_eV": 1.37}}, {"height_ang": -1.74, "segregation_energy_eV": {"r2SCAN": -0.023, "HSE06": -0.019, "PBEsol": -0.021}, "r2SCAN": {"without_the_guest": {"stacking": "cubic", "neighbours_ang": "4 B at 2.073"}, "neighbours_ang": "4 B at 2.221", "move_off_the_site_ang": 0.0, "bader_charge_e": 0.0, "gap_on_a_mesh_that_misses_the_band_edges_eV": 1.37}}, {"height_ang": 3.81, "segregation_energy_eV": {"r2SCAN": 0.025}, "r2SCAN": {"without_the_guest": {"stacking": "cubic", "neighbours_ang": "4 B at 2.071"}, "neighbours_ang": "1 B at 2.216, 3 B at 2.221", "move_off_the_site_ang": 0.0, "bader_charge_e": 0.0, "gap_on_a_mesh_that_misses_the_band_edges_eV": 1.38}}, {"height_ang": -4.5, "segregation_energy_eV": {"r2SCAN": -0.004}, "r2SCAN": {"without_the_guest": {"stacking": "cubic", "neighbours_ang": "4 B at 2.073"}, "neighbours_ang": "4 B at 2.222", "move_off_the_site_ang": 0.0, "bader_charge_e": 0.0, "gap_on_a_mesh_that_misses_the_band_edges_eV": 1.38}}, {"height_ang": 6.57, "segregation_energy_eV": {"r2SCAN": 0.027}, "r2SCAN": {"without_the_guest": {"stacking": "cubic", "neighbours_ang": "4 B at 2.073"}, "neighbours_ang": "4 B at 2.221", "move_off_the_site_ang": 0.0, "bader_charge_e": 0.0, "gap_on_a_mesh_that_misses_the_band_edges_eV": 1.38}}, {"height_ang": -7.26, "role": "the reference", "stands_at_eV": 0.0, "r2SCAN": {"without_the_guest": {"stacking": "cubic", "neighbours_ang": "4 B at 2.073"}, "neighbours_ang": "4 B at 2.221", "move_off_the_site_ang": 0.0, "bader_charge_e": 0.0, "gap_on_a_mesh_that_misses_the_band_edges_eV": 1.39}}], "clean_fault_r2SCAN": {"energy_mJ_per_m2": 15.7, "expansion_along_the_normal_ang": 0.021, "volume_for_each_site_ang3": 13.73}, "perfect_crystal_r2SCAN": {"space_group": "F-43m (216)", "unstrained_cell_to_which_the_indices_refer": {"a_ang": 4.787, "b_ang": 4.787, "c_ang": 4.787, "alpha": 90.0, "beta": 90.0, "gamma": 90.0}, "bulk_modulus_at_fixed_shape_and_sites_GPa": 142, "unstrained_gap_on_its_own_denser_mesh_eV": 1.4}, "structures_r2SCAN": {"about": "The atoms are those nearest the guest, in Å from it, with z along the fault's normal.", "cell_ang": [[10.154, -5.862, 0.0], [0.0, 11.725, 0.0], [0.0, 0.0, 33.204]], "at_a_height_of_1.05_ang": ["Te 0.000 0.000 0.000", "B 1.813 1.046 0.753", "B 0.000 -2.094 0.752", "B -1.813 1.047 0.753", "B 0.001 -0.001 -2.244", "As 1.711 2.964 0.002", "As -1.712 -2.964 0.002", "As -3.422 -0.001 0.002", "As -1.710 2.964 0.002", "As 3.423 -0.001 0.002", "As 1.712 -2.964 0.002", "As 0.000 -1.973 2.809", "As -1.709 0.987 2.810", "As 1.709 0.987 2.810", "As -1.714 0.989 -2.818", "As 1.715 0.989 -2.818", "As 0.000 -1.981 -2.818"], "at_the_reference": ["Te 0.000 0.000 0.000", "B -1.812 -1.046 0.745", "B 1.812 -1.046 0.745", "B 0.001 2.093 0.744", "B 0.000 0.000 -2.223", "As 3.422 0.003 -0.002", "As -1.709 -2.965 -0.002", "As 1.709 -2.965 -0.002", "As -3.422 0.003 -0.002", "As -1.713 2.963 -0.001", "As 1.713 2.963 -0.002", "As 1.715 0.990 -2.799", "As 0.000 -1.980 -2.800", "As 0.000 1.974 2.804", "As -1.715 0.991 -2.799", "As -1.709 -0.987 2.805", "As 1.709 -0.987 2.805"]}, "run_times": ["r²SCAN relaxation of the perfect crystal, in VASP (2 atoms): 78 s on 16 vCPUs (AMD EPYC).", "r²SCAN relaxation of a fault, with single points of it and of the perfect crystal, in VASP, 2 runs (24 to 52 atoms): 210 to 814 s each on 32 vCPUs (AMD EPYC).", "a search of a guest's sites and forms on the learned potential PET-MAD (288 atoms): 180 s on 16 vCPUs (AMD EPYC).", "r²SCAN runs of the wide cell without a guest, in VASP, 2 runs (288 atoms): 987 to 4,587 s each on 32 vCPUs (AMD EPYC, Intel Xeon).", "r²SCAN relaxation and single point of a guest at one site, in VASP, 6 runs (288 atoms): 2,794 to 4,640 s each on 32 vCPUs (AMD EPYC, Intel Xeon).", "HSE06 single points on r²SCAN's structures, in VASP, 3 runs (288 atoms): 4,260 to 5,989 s each on 32 vCPUs (AMD EPYC).", "PBEsol search for the perfect crystal's volume, in VASP (2 atoms): 12 s on 16 vCPUs (AMD EPYC).", "PBEsol single points on r²SCAN's structures, in VASP, 3 runs (288 atoms): 434 to 1,225 s each on 32 vCPUs (AMD EPYC)."]}